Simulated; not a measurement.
{"formula": "CmH2I", "space_group": "R-3m", "property": "magnetic ground state among collinear orders", "method": {"name": "r²SCAN+rVV10", "program": "dft", "known_error": "On compounds of Ce, Yb and the actinides in our tests, it told rightly whether a magnet has a net moment or is an antiferromagnet in 29 of 41, and gave moments to 30 of 43 that have no magnetic order."}, "notes": ["The moments are spins alone, and a site's is that within a sphere whose radius is about 0.4 of its atom's shortest bond.", "The values with spin–orbit coupling rest on a further run, with no atom moved and the spins started along c. All the others leave it out.", "Nearly all the compounds of Cm from which the hull is built are copies of like elements' compounds, so a missing competing phase is likelier than usual.", "The gap in r²SCAN+rVV10 is typically 20 to 30% too narrow, by our tests."], "caution": "Some of these results are doubtful; see the notes after them.", "values": {"magnetic_order": "antiferromagnetic", "kind_of_order_is_decided_in_this_method": true, "net_moment_μB_per_formula_unit": 0.0, "site_moments_μB": {"Cm": [6.31, -6.31]}, "with_spin_orbit": {"sizes_of_spin_moments_μB": {"Cm": 6.13}}, "without_it_on_the_same_k_points": {"sizes_of_spin_moments_μB": {"Cm": 6.31}}, "list_of_orders": [{"order": "the ground state's order (spins opposed in 2/3 of the Cm–Cm pairs at 3.93 Å, 1/3 at 3.95 Å, all at 5.57 Å and none at 7.90 Å)", "energy_meV_per_magnetic_atom": -2.6}, {"order": "spins opposed in 2/3 of the Cm–Cm pairs at 3.93 Å, 1/3 at 3.95 Å, 2/3 at 5.57 Å and none at 7.90 Å", "energy_meV_per_magnetic_atom": -2.6}, {"order": "spins opposed in 2/3 of the Cm–Cm pairs at 3.93 Å, 1/3 at 3.95 Å, all at 5.57 Å and all at 7.90 Å", "energy_meV_per_magnetic_atom": -2.4}, {"order": "spins opposed in 2/3 of the Cm–Cm pairs at 3.93 Å, 2/3 at 3.95 Å, none at 5.57 Å and all at 7.90 Å", "energy_meV_per_magnetic_atom": -1.5}, {"order": "parallel spins", "energy_meV_per_magnetic_atom": 0}]}, "structure": {"cell": {"a": 3.925, "c": 33.4}, "sites": [["Cm", "6c", 0, 0, 0.1183], ["H", "6c", 0, 0, 0.1864], ["H", "6c", 0, 0, 0.4567], ["I", "6c", 0, 0, 0.2808]], "relaxed_in": "r²SCAN+rVV10", "starting_structure": "a guess, made by putting other elements into another crystal's structure, with its cell estimated from like compounds, by learned potentials and a fit to DFT's volumes"}, "ground_state": {"method": "r²SCAN+rVV10", "program": "dft", "energy_above_hull_meV_per_atom": 0}, "notes_on_the_results": {"notes": ["By their coarse meshes of k-points, the list's energies can be several meV off.", "Spins are opposed in 2/3 of the Cm–Cm pairs at 3.92 Å and in 1/3 at 3.95 Å.", "This is the lowest state found from nine collinear starts. The list's distances and energies, per Cm, are from rougher runs with fewer k-points, on the structure relaxed from parallel spins. With the two compared states relaxed and with the full k-points, this state lies 2.3 meV per Cm below parallel spins. The list leaves out further states, from −1.3 up."]}}